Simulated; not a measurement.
{"material": "I-42d AgInTe₂(110) on I-42d CuInTe₂(110)", "family": "junctions of semiconductors and insulators", "design": {"substrate": "CuInTe2", "film": "AgInTe2", "fit": 1}, "method": "One abrupt interface between two stoichiometric slabs in vacuum, at 0 K, with the film strained to the substrate. Indices are on the axes of each space group's standard setting. Each crystal was relaxed beforehand in r²SCAN+rVV10 in VASP. The learned potential PET-MAD ranked its faces and endings, and with D3 chose the arrangement, and but for magnetic metals and some other magnets set the film's thinning and inner displacements and each slab's far face, which DFT holds as they are. r²SCAN+rVV10 in our DFT code (PAW, 480 eV, dipole correction) relaxed up to 6 Å on each side of the interface, and the same atoms of each slab alone, for up to three pairs of endings. The values are those of the pair with the highest work of separation less the cost of its two cuts, which is the potential's less what the bare slabs gain in DFT. Band edges are those of the unstrained bulk crystals in HSE06, plus any spin–orbit shift from r²SCAN in VASP, lined up by the atoms' potentials in each slab's middle, and followed to the interface along any field there.", "check_against_measurements": {"summary": "The valence offsets were compared with published measurements on 103 pairs, whatever face was measured, and the conduction offsets on 40, many of them derived from measured gaps. They were 0.91 and 0.93 eV off (root mean square). Half of the valence offsets were within 0.38 eV, but 19 missed by over 1 eV, and the worst by 3.9 eV. Sorted afterwards, those with a face that is said to be made neutral by a partly filled plane, or with a warning of a field, did no better than predicting no change, and those with a gap of over 6 eV were about 1.2 eV off. The work and the dipole are unchecked. About a fifth of the library was added after this comparison: most of its magnets, ordered alloys and semimetals, every crystal of over 24 atoms, and those with Pr, Nd or a noble gas.", "properties": {"valence offset": {"bar": "missed, with a mean error in a change of 0.92 eV, against a bar of 0.35 and 1.76 for predicting no change", "least_change_taken_as_resolved": "0.95 eV"}, "conduction offset": {"bar": "missed, with a mean error in a change of 0.70 eV, against a bar of 0.35 and 1.42 for predicting no change", "least_change_taken_as_resolved": "0.95 eV"}}}, "known_limit": "Our DFT code often warns that a k-mesh, which is shifted off Γ, lacks the crystal's symmetry. For 107 bulk crystals with that warning, the HSE06 gaps were within 0.1 eV of VASP's. Its effect on the slabs is untested.", "warnings": ["Nothing tests how far the two crystals would react in time, or whether this interface could be grown. Other faces, endings or oxygen contents can give very different values."], "substrate": {"formula": "CuInTe2", "space_group": "I-42d", "lattice_lengths_A": [6.209, 6.209, 12.407], "face": "(110)", "cells_in_the_ending": 1, "outer_planes_before_relaxing": "CuInTe, Te at 0.3 Å, CuInTe at 2.3 Å, Te at 2.5 Å", "on_the_relaxed_bare_face": "each element's outermost atom lies at a depth of 0.0 Å for Te, 0.9 Å for Cu and 0.9 Å for In", "hse06_gap_eV": 0.83, "r2scan_rvv10_gap_without_spin_orbit_coupling_eV": 0.46, "spin_orbit_coupling_included": true, "bare_ionisation_energy_eV": 5.01, "bare_electron_affinity_eV": 4.17}, "film": {"formula": "AgInTe2", "space_group": "I-42d", "lattice_lengths_A": [6.496, 6.496, 12.691], "face": "(110)", "cells_in_the_ending": 1, "outer_planes_before_relaxing": "AgInTe₂, AgInTe₂ at 2.3 Å", "on_the_relaxed_bare_face": "each element's outermost atom lies at a depth of 0.0 Å for Te, 1.2 Å for In and 1.4 Å for Ag", "note": "The lattice lengths are the unstrained crystal's, and the bare levels the strained film's.", "hse06_gap_eV": 0.8, "r2scan_rvv10_gap_without_spin_orbit_coupling_eV": 0.55, "spin_orbit_coupling_included": true, "bare_ionisation_energy_eV": 5.18, "bare_electron_affinity_eV": 4.39}, "fit": "1 cell of AgInTe₂(110) on 1 of CuInTe₂(110), with [1-11] along [1-11], in 54.5 Å² and 84 atoms; the film is strained by −2.2% and −4.4% in the plane and +3.2% along its normal", "values": {"valence_offset_eV": -0.12, "conduction_offset_eV": -0.15, "work_of_separation_J_per_m2": 0.84, "shortest_distance_across_A": 2.57, "interface_dipole_eV": 0.06, "alignment": "between types I and II, as the two valence edges are nearly level"}, "standard_errors": {}, "definitions": {"valence_offset_eV": "The film's valence edge less the substrate's.", "conduction_offset_eV": "The film's conduction edge less the substrate's.", "work_of_separation_J_per_m2": "The energy to part the interface into two relaxed slabs, with the film still strained.", "shortest_distance_across_A": "The shortest distance between an atom of the substrate and one of the film.", "interface_dipole_eV": "How far joining raises the film's levels against the substrate's, from where a common vacuum level puts them."}, "search": ["the learned potential PET-MAD, with D3's dispersion, relaxed 32 placings, and has a work of separation of 0.86 J/m² for this one", "CuInTe₂ ends, before relaxing and in one cell of its face, in CuInTe, Te at 0.3 Å, CuInTe at 2.3 Å, Te at 2.5 Å", "AgInTe₂ ends, before relaxing and in one cell of its face, in AgInTe₂, AgInTe₂ at 2.3 Å"], "other_endings": [], "bonding": "shortest distance across 2.57 Å (Te–Cu, the film's atom first); contacts within 1.17 times their covalent radii and 0.7 Å of both atoms' shortest: Te–Cu 1.8 per nm² at 2.57 Å, Ag–Te 1.8 per nm² at 2.74 Å, Te–In 1.8 per nm² at 2.78 Å, In–Te 1.8 per nm² at 2.81 Å", "structure": {"cell_A": [[7.6, 0.0, 0.0], [-2.527, 7.167, 0.0], [0.0, 0.0, 60.48]], "symbols": "Te Cu In Te Te Cu In Te Te Cu In Te Te Cu In Te Te Cu In Te Te Cu In Te Te Cu In Te Te Cu In Te Te Cu In Te Te Cu In Te Te Cu In Te Te Ag In Te Te Ag In Te Te Ag In Te Te Ag In Te Te Ag In Te Te Ag In Te Te Ag In Te Te Ag In Te Te Ag In Te Te Ag In Te", "substrate_atoms": 44, "positions_from_the_learned_potential_A": [[-0.02, 2.8, 7.2], [2.16, 3.86, 8.01], [7.07, 0.18, 8.03], [2.29, 6.18, 7.09], [3.76, 2.51, 9.42], [1.48, 7.07, 9.36], [-1.27, 3.65, 9.55], [-1.06, 6.42, 9.72], [2.63, 6.36, 11.57], [-2.52, 7.16, 11.71], [2.54, 3.55, 11.73], [-0.08, 2.56, 11.87], [-1.35, 6.15, 13.77], [6.34, 3.58, 13.92], [3.8, 0.0, 13.92], [3.89, 2.81, 14.07], [0.09, 2.81, 15.96], [2.54, 3.58, 16.11], [7.6, 0.0, 16.11], [2.45, 6.15, 16.27], [3.72, 2.56, 18.16], [3.8, 0.0, 18.31], [6.34, 3.58, 18.31], [-1.17, 6.39, 18.46], [2.63, 6.39, 20.35], [7.6, 0.0, 20.51], [2.54, 3.58, 20.51], [-0.08, 2.56, 20.66], [-1.35, 6.15, 22.55], [6.34, 3.58, 22.7], [3.8, 0.0, 22.7], [3.89, 2.81, 22.85], [0.1, 2.8, 24.72], [2.54, 3.59, 24.89], [-2.52, 7.16, 24.9], [2.45, 6.15, 25.05], [3.74, 2.56, 26.91], [1.27, 7.16, 27.1], [-1.26, 3.58, 27.05], [-1.17, 6.38, 27.24], [2.61, 6.39, 29.15], [5.05, 7.13, 29.28], [2.54, 3.58, 29.24], [-0.03, 2.53, 29.32], [2.28, 6.38, 52.87], [2.03, 3.72, 52.03], [7.16, 0.45, 52.12], [-0.11, 2.8, 53.39], [3.92, 2.73, 50.38], [-0.87, 3.24, 50.78], [1.14, 7.13, 50.44], [-1.42, 6.08, 50.42], [-0.1, 2.7, 48.13], [-2.5, 7.13, 48.11], [2.53, 3.58, 48.12], [2.48, 6.35, 48.11], [-1.32, 6.35, 45.76], [1.31, 7.13, 45.75], [6.32, 3.58, 45.75], [3.7, 2.7, 45.74], [2.44, 6.28, 43.39], [2.57, 3.55, 43.37], [5.06, 7.16, 43.38], [-0.06, 2.77, 43.37], [3.75, 2.76, 41.02], [-1.23, 3.55, 41.01], [1.26, 7.16, 41.01], [-1.37, 6.29, 41.0], [-0.1, 2.7, 38.65], [-2.5, 7.13, 38.63], [2.53, 3.58, 38.64], [2.48, 6.35, 38.62], [-1.32, 6.35, 36.27], [1.31, 7.13, 36.26], [6.32, 3.58, 36.26], [3.7, 2.7, 36.25], [2.43, 6.31, 33.89], [2.59, 3.57, 33.9], [5.08, 7.15, 33.88], [-0.03, 2.76, 33.92], [3.81, 2.79, 31.58], [-1.15, 3.62, 31.58], [3.81, 0.02, 31.51], [-1.38, 6.35, 31.44]], "relaxed_positions_A": [[-0.02, 2.8, 7.2], [2.16, 3.86, 8.01], [7.07, 0.18, 8.03], [2.29, 6.18, 7.09], [3.76, 2.51, 9.42], [1.48, 7.07, 9.36], [-1.27, 3.65, 9.55], [-1.06, 6.42, 9.72], [2.63, 6.36, 11.57], [-2.52, 7.16, 11.71], [2.54, 3.55, 11.73], [-0.08, 2.56, 11.87], [-1.35, 6.15, 13.77], [6.34, 3.58, 13.92], [3.8, 0.0, 13.92], [3.89, 2.81, 14.07], [0.09, 2.81, 15.96], [2.54, 3.58, 16.11], [7.6, 0.0, 16.11], [2.45, 6.15, 16.27], [3.72, 2.56, 18.16], [3.8, 0.0, 18.31], [6.34, 3.58, 18.31], [-1.17, 6.39, 18.46], [2.63, 6.39, 20.35], [7.6, 0.0, 20.51], [2.54, 3.58, 20.51], [-0.08, 2.56, 20.66], [-1.35, 6.15, 22.55], [6.34, 3.58, 22.7], [3.8, 0.0, 22.7], [3.89, 2.81, 22.85], [0.1, 2.8, 24.71], [2.54, 3.6, 24.88], [-2.52, 7.16, 24.91], [2.45, 6.16, 25.05], [3.74, 2.57, 26.91], [1.27, 7.17, 27.1], [-1.25, 3.58, 27.04], [-1.18, 6.38, 27.26], [2.6, 6.39, 29.15], [5.05, 7.15, 29.28], [2.55, 3.58, 29.23], [-0.03, 2.54, 29.33], [2.27, 6.39, 52.88], [2.02, 3.72, 52.04], [7.15, 0.46, 52.13], [-0.12, 2.81, 53.4], [3.91, 2.74, 50.39], [-0.88, 3.25, 50.79], [1.13, 7.13, 50.45], [-1.43, 6.08, 50.43], [-0.11, 2.7, 48.14], [-2.5, 7.14, 48.12], [2.52, 3.58, 48.13], [2.47, 6.35, 48.12], [-1.32, 6.35, 45.77], [1.3, 7.14, 45.76], [6.32, 3.58, 45.76], [3.69, 2.71, 45.75], [2.43, 6.29, 43.4], [2.56, 3.55, 43.38], [5.06, 7.17, 43.39], [-0.06, 2.77, 43.38], [3.74, 2.77, 41.03], [-1.24, 3.56, 41.02], [1.25, 7.17, 41.02], [-1.37, 6.29, 41.01], [-0.11, 2.7, 38.66], [-2.5, 7.14, 38.64], [2.52, 3.58, 38.65], [2.47, 6.35, 38.63], [-1.32, 6.35, 36.28], [1.3, 7.14, 36.27], [6.32, 3.58, 36.27], [3.69, 2.71, 36.26], [2.43, 6.31, 33.9], [2.59, 3.57, 33.91], [5.07, 7.15, 33.88], [-0.04, 2.77, 33.93], [3.81, 2.79, 31.59], [-1.16, 3.63, 31.58], [3.81, 0.02, 31.51], [-1.39, 6.36, 31.44]], "largest_force_eV_per_A": 0.014}, "run_times": ["structure search with the learned potential PET-MAD and D3 (84 atoms): 144 s on 16 vCPUs (Intel Xeon).", "r²SCAN+rVV10 potentials and edges of a bulk crystal in our DFT code, 2 runs (8 atoms): 6 to 7 s each on 16 vCPUs (AMD EPYC).", "HSE06 band edges of a bulk crystal in our DFT code, 2 runs (8 atoms): 14 to 16 s each on 16 vCPUs (AMD EPYC).", "r²SCAN+rVV10 relaxation of a slab in our DFT code, 3 runs (40 to 84 atoms): 40 to 126 s each on 16 vCPUs (Intel Xeon).", "r²SCAN+rVV10 single point of a slab in our DFT code, 3 runs (40 to 84 atoms): 87 to 321 s each on 16 vCPUs (Intel Xeon)."]}